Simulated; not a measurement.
{"material": "Ia-3 In₂O₃(110) on F-43m BeTe(110)", "family": "junctions of semiconductors and insulators", "design": {"substrate": "BeTe", "film": "In2O3", "fit": 1}, "method": "One abrupt interface between two stoichiometric slabs in vacuum, at 0 K, with the film strained to the substrate. Indices are on the axes of each space group's standard setting. Each crystal was relaxed beforehand in r²SCAN+rVV10 in VASP. The learned potential PET-MAD ranked its faces and endings, and with D3 chose the arrangement, and but for magnetic metals and some other magnets set the film's thinning and inner displacements and each slab's far face, which DFT holds as they are. r²SCAN+rVV10 in our DFT code (PAW, 480 eV, dipole correction) relaxed up to 6 Å on each side of the interface, and the same atoms of each slab alone, for up to three pairs of endings. The values are those of the pair with the highest work of separation less the cost of its two cuts, which is the potential's less what the bare slabs gain in DFT. Band edges are those of the unstrained bulk crystals in HSE06, plus any spin–orbit shift from r²SCAN in VASP, lined up by the atoms' potentials in each slab's middle, and followed to the interface along any field there.", "check_against_measurements": {"summary": "The valence offsets were compared with published measurements on 103 pairs, whatever face was measured, and the conduction offsets on 40, many of them derived from measured gaps. They were 0.91 and 0.93 eV off (root mean square). Half of the valence offsets were within 0.38 eV, but 19 missed by over 1 eV, and the worst by 3.9 eV. Sorted afterwards, those with a face that is said to be made neutral by a partly filled plane, or with a warning of a field, did no better than predicting no change, and those with a gap of over 6 eV were about 1.2 eV off. The work and the dipole are unchecked. About a fifth of the library was added after this comparison: most of its magnets, ordered alloys and semimetals, every crystal of over 24 atoms, and those with Pr, Nd or a noble gas.", "properties": {"valence offset": {"bar": "missed, with a mean error in a change of 0.92 eV, against a bar of 0.35 and 1.76 for predicting no change", "least_change_taken_as_resolved": "0.95 eV"}, "conduction offset": {"bar": "missed, with a mean error in a change of 0.70 eV, against a bar of 0.35 and 1.42 for predicting no change", "least_change_taken_as_resolved": "0.95 eV"}}}, "known_limit": "Our DFT code often warns that a k-mesh, which is shifted off Γ, lacks the crystal's symmetry. For 107 bulk crystals with that warning, the HSE06 gaps were within 0.1 eV of VASP's. Its effect on the slabs is untested.", "warnings": ["Only those faces of In₂O₃ that have small cells were tried, so it may have one of lower energy.", "Nothing tests how far the two crystals would react in time, or whether this interface could be grown. Other faces, endings or oxygen contents can give very different values."], "caution": "Some of these results are doubtful; see the notes after them.", "substrate": {"formula": "BeTe", "space_group": "F-43m", "lattice_lengths_A": [5.645, 5.645, 5.645], "face": "(110)", "cells_in_the_ending": 1, "outer_planes_before_relaxing": "BeTe, BeTe at 2.0 Å", "on_the_relaxed_bare_face": "each element's outermost atom lies at a depth of 0.0 Å for Te and 0.6 Å for Be", "hse06_gap_eV": 2.38, "r2scan_rvv10_gap_without_spin_orbit_coupling_eV": 2.3, "spin_orbit_coupling_included": true, "bare_ionisation_energy_eV": 5.42, "bare_electron_affinity_eV": 3.03}, "film": {"formula": "In2O3", "space_group": "Ia-3", "lattice_lengths_A": [10.15, 10.15, 10.15], "face": "(110)", "cells_in_the_ending": 1, "outer_planes_before_relaxing": "InO₃, In₃O₂ at 0.4 Å, O at 0.6 Å, In₃O₃ at 2.0 Å", "on_the_relaxed_bare_face": "each element's outermost atom lies at a depth of 0.0 Å for O and 0.2 Å for In", "note": "The lattice lengths are the unstrained crystal's, and the bare levels the strained film's.", "hse06_gap_eV": 2.6, "r2scan_rvv10_gap_without_spin_orbit_coupling_eV": 1.61, "spin_orbit_coupling_included": true, "bare_ionisation_energy_eV": 7.18, "bare_electron_affinity_eV": 4.58}, "fit": "2 cells of In₂O₃(110) on 6 of BeTe(110), with [001] along [1-1-1], in 135.2 Å² and 360 atoms; the film is strained by −3.7% and −3.7% in the plane and +4.1% along its normal", "values": {"valence_offset_eV": -2.95, "conduction_offset_eV": -2.73, "work_of_separation_J_per_m2": 1.07, "shortest_distance_across_A": 1.49, "interface_dipole_eV": -1.18, "alignment": "a broken gap (type III), with the lower conduction edge in In₂O₃ and the higher valence edge in BeTe"}, "standard_errors": {"valence_offset_eV": 0.2, "conduction_offset_eV": 0.2, "interface_dipole_eV": 0.2}, "definitions": {"valence_offset_eV": "The film's valence edge less the substrate's.", "conduction_offset_eV": "The film's conduction edge less the substrate's.", "work_of_separation_J_per_m2": "The energy to part the interface into two relaxed slabs, with the film still strained.", "shortest_distance_across_A": "The shortest distance between an atom of the substrate and one of the film.", "interface_dipole_eV": "How far joining raises the film's levels against the substrate's, from where a common vacuum level puts them.", "standard_errors": "Rough allowances for tied endings, a field in a slab, charge in r²SCAN's bands or a semimetal's gap on the k-mesh. They aren't statistical, and leave out the method's own error."}, "search": ["the learned potential PET-MAD, with D3's dispersion, relaxed 64 placings of 2 pairs of endings, and has a work of separation of 1.13 J/m² for this one", "BeTe ends, before relaxing and in one cell of its face, in BeTe, BeTe at 2.0 Å", "In₂O₃ ends, before relaxing and in one cell of its face, in InO₃, In₃O₂ at 0.4 Å, O at 0.6 Å, In₃O₃ at 2.0 Å"], "other_endings": ["in the same DFT with In₂O₃ ending in In₃O₃, InO₃ at 0.4 Å, InO₃ at 1.8 Å, In₃O₂ at 2.1 Å, which ranks 0.07 J/m² behind: valence offset −2.81 eV, conduction offset −2.60 eV, dipole −1.07 eV and work of separation 1.00 J/m², with a bare ionisation energy of 7.16 eV for In₂O₃ and O–Be nearest across (its joined cell's furthest atom, of Be, moved 1.79 Å; less sure, for charge in r²SCAN's own bands, a rearranged joined cell and the start of a reaction or of mixing)"], "bonding": "shortest distance across 1.49 Å (O–Be, the film's atom first); contacts within 1.17 times their covalent radii and 0.7 Å of both atoms' shortest: O–Be 3.7 per nm² at 1.49–1.55 Å, In–Te 3.7 per nm² at 2.85–3.05 Å", "structure": {"cell_A": [[7.983, 5.645, 0.0], [-7.983, 11.29, 0.0], [0.0, 0.0, 56.0]], "symbols": "Be Te Be Te Be Te Be Te Be Te Be Te Be Te Be Te Be Te Be Te Be Te Be Te Be Te Be Te Be Te Be Te Be Te Be Te Be Te Be Te Be Te Be Te Be Te Be Te Be Te Be Te Be Te Be Te Be Te Be Te Be Te Be Te Be Te Be Te Be Te Be Te Be Te Be Te Be Te Be Te Be Te Be Te Be Te Be Te Be Te Be Te Be Te Be Te Be Te Be Te Be Te Be Te Be Te Be Te Be Te Be Te Be Te Be Te Be Te Be Te In O O O In In O O O In O O In O In In O In O O In O O O In In O O O In O O In O In In O In O O In O O O In In O O O In O O In O In In O In O O In O O O In In O O O In O O In O In In O In O O In O O O In In O O O In O O In O In In O In O O In O O O In In O O O In O O In O In In O In O O In O O O In In O O O In O O In O In In O In O O In O O O In In O O O In O O In O In In O In O O In O O O In In O O O In O O In O In In O In O O In O O O In In O O O In O O In O In In O In O O In O O O In In O O O In O O In O In In O In O O In O O O In In O O O In O O In O In In O In O O", "substrate_atoms": 120, "positions_from_the_learned_potential_A": [[-1.99, 8.06, 7.98], [-3.99, 6.95, 7.34], [-3.99, 5.66, 9.42], [-1.99, 9.88, 9.51], [-1.99, 8.46, 11.5], [-3.99, 7.04, 11.47], [-3.99, 5.64, 13.47], [-2.0, 9.88, 13.47], [-2.0, 8.47, 15.46], [-3.99, 7.06, 15.46], [-3.99, 5.64, 17.46], [-2.0, 9.88, 17.46], [-2.0, 8.47, 19.45], [-3.99, 7.06, 19.45], [-3.96, 5.62, 21.47], [-1.98, 9.87, 21.43], [-1.87, 8.47, 23.44], [-3.88, 7.06, 23.51], [-4.16, 6.21, 25.8], [-2.09, 9.9, 25.52], [-1.99, 13.7, 7.98], [-3.99, 12.59, 7.34], [-3.99, 11.3, 9.42], [5.99, 4.24, 9.51], [-1.99, 14.1, 11.5], [-3.99, 12.69, 11.47], [-3.99, 11.29, 13.47], [-2.0, 15.52, 13.47], [-2.0, 14.11, 15.46], [-3.99, 12.7, 15.46], [-3.99, 11.29, 17.46], [-2.0, 15.52, 17.46], [-2.0, 14.11, 19.45], [-3.99, 12.7, 19.45], [-3.97, 11.26, 21.38], [5.96, 4.25, 21.4], [-1.97, 14.05, 23.27], [-4.03, 12.78, 23.29], [-3.97, 11.04, 24.78], [-1.88, 15.3, 25.31], [2.0, 2.41, 7.98], [0.01, 1.3, 7.34], [0.0, 0.01, 9.42], [2.0, 4.24, 9.51], [2.0, 2.81, 11.5], [0.0, 1.4, 11.47], [0.0, 0.0, 13.47], [2.0, 4.23, 13.47], [2.0, 2.82, 15.46], [0.0, 1.41, 15.46], [0.0, 16.93, 17.46], [2.0, 4.23, 17.46], [2.0, 2.82, 19.45], [-0.0, 1.41, 19.45], [7.94, 5.64, 21.45], [1.95, 4.27, 21.39], [1.85, 2.78, 23.25], [-0.09, 1.34, 23.48], [7.91, 5.7, 25.67], [1.86, 3.89, 25.33], [2.0, 8.06, 7.98], [0.01, 6.95, 7.34], [0.0, 5.66, 9.42], [2.0, 9.88, 9.51], [2.0, 8.46, 11.5], [0.0, 7.04, 11.47], [-0.0, 5.64, 13.47], [2.0, 9.88, 13.47], [2.0, 8.47, 15.46], [0.0, 7.06, 15.46], [-0.0, 5.64, 17.46], [2.0, 9.88, 17.46], [2.0, 8.47, 19.45], [-0.0, 7.06, 19.45], [-0.02, 5.74, 21.56], [2.03, 9.87, 21.41], [2.04, 8.4, 23.37], [0.03, 7.05, 23.64], [1.02, 5.58, 26.79], [2.12, 10.03, 25.3], [2.0, 13.7, 7.98], [0.01, 12.59, 7.34], [0.0, 11.3, 9.42], [-5.98, 9.88, 9.51], [2.0, 14.1, 11.5], [0.0, 12.69, 11.47], [-0.0, 11.29, 13.47], [-5.99, 9.88, 13.47], [2.0, 14.11, 15.46], [0.0, 12.7, 15.46], [-0.0, 11.29, 17.46], [-5.99, 9.88, 17.46], [2.0, 14.11, 19.45], [-0.0, 12.7, 19.45], [0.03, 11.22, 21.34], [-5.99, 9.87, 21.48], [2.05, 13.93, 23.36], [-0.0, 12.65, 23.3], [-0.02, 10.91, 24.85], [-6.04, 9.91, 25.19], [5.99, 8.06, 7.98], [4.0, 6.95, 7.34], [3.99, 5.66, 9.42], [-1.99, 4.24, 9.51], [5.99, 8.46, 11.5], [3.99, 7.04, 11.47], [3.99, 5.64, 13.47], [-2.0, 4.23, 13.47], [5.99, 8.47, 15.46], [3.99, 7.06, 15.46], [3.99, 5.64, 17.46], [-2.0, 4.23, 17.46], [5.99, 8.47, 19.45], [3.99, 7.06, 19.45], [3.95, 5.71, 21.5], [-1.97, 4.24, 21.51], [5.87, 8.42, 23.48], [3.96, 6.96, 23.54], [3.93, 4.05, 26.29], [-2.27, 3.47, 25.92], [-1.08, 8.22, 48.41], [-4.87, 12.5, 48.66], [0.6, 11.86, 48.51], [0.91, 7.63, 48.52], [0.61, 5.52, 48.28], [-3.36, 11.24, 48.28], [-5.31, 8.03, 48.24], [-1.43, 6.18, 48.29], [-2.79, 9.3, 48.47], [2.72, 3.13, 48.09], [-2.1, 12.0, 46.85], [-0.41, 9.26, 46.71], [1.71, 8.7, 46.86], [-3.75, 6.5, 46.58], [-0.08, 11.39, 46.53], [-4.12, 8.56, 46.59], [-4.43, 10.63, 46.49], [-1.92, 14.07, 46.26], [0.16, 5.05, 46.2], [1.93, 10.72, 46.21], [-2.97, 11.2, 44.92], [-5.33, 7.97, 44.82], [1.25, 8.01, 44.82], [-2.88, 9.06, 44.84], [-0.79, 8.79, 44.63], [3.14, 3.09, 44.67], [-1.24, 6.75, 44.52], [-0.85, 10.96, 44.52], [-3.06, 13.23, 44.51], [0.78, 5.93, 44.37], [2.0, 2.2, 43.14], [-3.97, 10.93, 43.06], [-4.16, 8.77, 43.06], [-0.23, 13.22, 42.87], [-2.08, 14.21, 42.81], [1.91, 8.57, 42.81], [-3.94, 6.74, 42.75], [-0.01, 11.18, 42.55], [-0.2, 9.03, 42.55], [1.81, 6.47, 42.48], [3.04, 2.75, 41.21], [-1.11, 6.72, 41.09], [-3.33, 9.01, 41.08], [-2.95, 13.23, 41.07], [-3.39, 11.18, 40.94], [0.67, 5.58, 40.94], [-1.31, 10.91, 40.81], [-5.41, 11.95, 40.8], [1.16, 11.99, 40.78], [-1.2, 8.75, 40.67], [-6.09, 9.18, 39.4], [3.63, 3.61, 39.33], [-2.25, 5.89, 39.33], [0.23, 9.31, 39.13], [-4.08, 8.57, 39.07], [-0.09, 11.39, 39.07], [-0.41, 13.47, 39.01], [-5.91, 11.25, 38.81], [-3.81, 10.71, 38.82], [-2.07, 7.96, 38.74], [1.03, 5.56, 37.47], [-1.33, 10.79, 37.36], [-2.75, 13.65, 37.35], [1.13, 11.87, 37.33], [3.21, 3.14, 37.2], [-0.85, 8.73, 37.21], [-5.21, 12.38, 37.08], [-4.83, 8.13, 37.06], [0.93, 7.59, 37.05], [-3.21, 11.56, 36.93], [-1.99, 7.84, 35.67], [0.02, 5.29, 35.59], [-0.17, 11.6, 35.6], [-4.22, 10.4, 35.4], [1.91, 8.57, 35.34], [-2.08, 14.21, 35.34], [0.06, 9.56, 35.28], [-4.0, 8.36, 35.08], [3.79, 3.38, 35.08], [-2.18, 12.11, 35.01], [-0.95, 8.4, 33.74], [-5.1, 12.37, 33.63], [0.66, 11.83, 33.61], [1.04, 7.58, 33.6], [0.61, 5.53, 33.47], [-3.32, 11.22, 33.47], [-5.3, 8.08, 33.34], [-1.42, 6.3, 33.33], [-2.83, 9.16, 33.31], [2.79, 3.1, 33.2], [-2.15, 12.06, 31.9], [-0.38, 9.24, 31.85], [1.75, 8.7, 31.91], [-3.78, 6.51, 31.63], [-0.13, 11.38, 31.68], [-4.06, 8.58, 31.61], [-4.42, 10.63, 31.49], [-1.89, 14.11, 31.35], [0.18, 5.05, 31.34], [1.88, 10.77, 31.33], [-2.98, 11.22, 30.01], [-5.23, 7.96, 29.62], [1.27, 7.99, 29.93], [-2.84, 9.01, 29.85], [-0.77, 8.77, 29.77], [3.12, 3.11, 29.74], [-1.25, 6.69, 29.53], [-0.88, 11.0, 29.69], [-3.07, 13.28, 29.48], [0.78, 5.98, 29.56], [1.95, 2.23, 28.28], [-3.9, 10.9, 28.13], [-3.97, 8.76, 28.02], [-0.14, 13.18, 27.85], [-1.99, 14.15, 27.9], [-5.88, 11.49, 27.98], [-3.6, 6.86, 27.05], [0.05, 11.15, 27.82], [-0.15, 9.07, 27.76], [1.92, 6.6, 27.39], [6.91, 5.4, 48.41], [3.11, 9.68, 48.66], [0.6, 3.39, 48.51], [-7.07, 10.45, 48.52], [0.61, 13.99, 48.28], [4.62, 8.41, 48.28], [2.67, 5.2, 48.24], [-1.43, 14.65, 48.29], [5.19, 6.47, 48.47], [2.72, 11.6, 48.09], [-2.1, 3.53, 46.85], [-0.41, 0.79, 46.71], [-6.28, 11.52, 46.86], [4.24, 3.68, 46.58], [-0.08, 2.92, 46.53], [3.86, 5.74, 46.59], [3.55, 7.81, 46.49], [-1.92, 5.6, 46.26], [0.16, 13.52, 46.2], [1.93, 2.25, 46.21], [5.01, 8.38, 44.92], [2.66, 5.15, 44.82], [-6.73, 10.84, 44.82], [5.11, 6.24, 44.84], [7.2, 5.97, 44.63], [3.14, 11.56, 44.67], [-1.24, 15.22, 44.52], [-0.85, 2.49, 44.52], [-3.06, 4.76, 44.51], [0.78, 14.4, 44.37], [2.0, 10.67, 43.14], [4.02, 8.11, 43.06], [3.82, 5.95, 43.06], [-0.23, 4.75, 42.87], [-2.08, 5.74, 42.81], [-6.07, 11.39, 42.81], [4.05, 3.92, 42.75], [-0.01, 2.72, 42.55], [-0.2, 0.56, 42.55], [-6.17, 9.29, 42.48], [3.04, 11.22, 41.21], [-1.11, 15.19, 41.09], [4.65, 6.18, 41.08], [-2.95, 4.76, 41.07], [4.6, 8.35, 40.94], [0.67, 14.04, 40.94], [-1.31, 2.44, 40.81], [2.57, 9.13, 40.8], [1.16, 3.52, 40.78], [6.78, 5.93, 40.67], [1.89, 6.36, 39.4], [-4.35, 6.43, 39.33], [-2.25, 14.36, 39.33], [0.23, 0.84, 39.13], [3.9, 5.75, 39.07], [-0.09, 2.92, 39.07], [-0.41, 5.0, 39.01], [2.07, 8.42, 38.81], [4.17, 7.89, 38.82], [5.91, 5.14, 38.74], [1.03, 14.03, 37.47], [-1.33, 2.33, 37.36], [-2.75, 5.19, 37.35], [1.13, 3.41, 37.33], [3.21, 11.61, 37.2], [7.14, 5.91, 37.21], [2.77, 9.56, 37.08], [3.16, 5.31, 37.06], [-7.05, 10.41, 37.05], [4.77, 8.74, 36.93], [5.99, 5.02, 35.67], [0.02, 13.75, 35.59], [-0.17, 3.13, 35.6], [3.76, 7.57, 35.4], [-6.07, 11.39, 35.34], [-2.08, 5.75, 35.34], [0.06, 1.09, 35.28], [3.99, 5.54, 35.08], [-4.19, 6.2, 35.08], [-2.18, 3.65, 35.01], [7.03, 5.58, 33.74], [2.88, 9.54, 33.63], [0.66, 3.36, 33.61], [-6.94, 10.4, 33.6], [0.61, 14.0, 33.47], [4.66, 8.4, 33.47], [2.69, 5.26, 33.34], [-1.42, 14.77, 33.33], [5.15, 6.34, 33.31], [2.79, 11.57, 33.2], [-2.08, 3.55, 31.89], [-0.34, 0.77, 31.81], [-6.23, 11.52, 31.9], [4.22, 3.66, 31.61], [-0.07, 2.92, 31.61], [3.92, 5.75, 31.66], [3.6, 7.83, 31.56], [-1.91, 5.64, 31.36], [0.22, 13.53, 31.31], [1.92, 2.29, 31.28], [5.05, 8.41, 30.05], [2.66, 5.17, 29.89], [-6.74, 10.77, 29.78], [5.2, 6.22, 29.95], [7.25, 5.97, 29.75], [3.09, 11.53, 29.84], [-1.16, 15.21, 29.54], [-0.8, 2.46, 29.45], [-3.09, 4.83, 29.55], [0.82, 14.3, 29.41], [2.04, 10.81, 28.27], [3.92, 8.14, 28.34], [3.79, 6.12, 28.33], [0.03, 4.96, 27.81], [-2.08, 5.55, 27.85], [1.95, 8.7, 27.9], [4.19, 4.17, 27.77], [0.05, 2.74, 27.44], [0.12, 0.55, 27.09], [-5.9, 9.35, 27.15]], "relaxed_positions_A": [[-1.99, 8.06, 7.98], [-3.99, 6.95, 7.34], [-3.99, 5.66, 9.42], [-1.99, 9.88, 9.51], [-1.99, 8.46, 11.5], [-3.99, 7.04, 11.47], [-3.99, 5.64, 13.47], [-2.0, 9.88, 13.47], [-2.0, 8.47, 15.46], [-3.99, 7.06, 15.46], [-3.99, 5.64, 17.46], [-2.0, 9.88, 17.46], [-2.0, 8.47, 19.45], [-3.99, 7.06, 19.45], [-3.95, 5.63, 21.48], [-1.97, 9.88, 21.43], [-1.85, 8.48, 23.43], [-3.88, 7.11, 23.5], [-4.23, 6.39, 25.85], [-1.99, 9.96, 25.52], [-1.99, 13.7, 7.98], [-3.99, 12.59, 7.34], [-3.99, 11.3, 9.42], [5.99, 4.24, 9.51], [-1.99, 14.1, 11.5], [-3.99, 12.69, 11.47], [-3.99, 11.29, 13.47], [-2.0, 15.52, 13.47], [-2.0, 14.11, 15.46], [-3.99, 12.7, 15.46], [-3.99, 11.29, 17.46], [-2.0, 15.52, 17.46], [-2.0, 14.11, 19.45], [-3.99, 12.7, 19.45], [-3.97, 11.26, 21.37], [5.97, 4.26, 21.42], [-1.95, 14.06, 23.3], [-4.0, 12.79, 23.28], [-3.95, 11.03, 24.79], [-1.88, 15.3, 25.38], [2.0, 2.41, 7.98], [0.01, 1.3, 7.34], [0.0, 0.01, 9.42], [2.0, 4.24, 9.51], [2.0, 2.81, 11.5], [0.0, 1.4, 11.47], [0.0, 0.0, 13.47], [2.0, 4.23, 13.47], [2.0, 2.82, 15.46], [0.0, 1.41, 15.46], [0.0, 16.93, 17.46], [2.0, 4.23, 17.46], [2.0, 2.82, 19.45], [0.0, 1.41, 19.45], [7.97, 5.64, 21.45], [1.96, 4.27, 21.42], [1.87, 2.76, 23.28], [-0.07, 1.32, 23.51], [8.06, 5.63, 25.76], [1.87, 3.88, 25.4], [2.0, 8.06, 7.98], [0.01, 6.95, 7.34], [0.0, 5.66, 9.42], [2.0, 9.88, 9.51], [2.0, 8.46, 11.5], [0.0, 7.04, 11.47], [0.0, 5.64, 13.47], [2.0, 9.88, 13.47], [2.0, 8.47, 15.46], [0.0, 7.06, 15.46], [0.0, 5.64, 17.46], [2.0, 9.88, 17.46], [2.0, 8.47, 19.45], [0.0, 7.06, 19.45], [-0.01, 5.73, 21.55], [2.04, 9.88, 21.43], [2.04, 8.42, 23.38], [0.05, 7.05, 23.63], [1.0, 5.51, 26.91], [2.15, 10.08, 25.38], [2.0, 13.7, 7.98], [0.01, 12.59, 7.34], [0.0, 11.3, 9.42], [-5.98, 9.88, 9.51], [2.0, 14.1, 11.5], [0.0, 12.69, 11.47], [0.0, 11.29, 13.47], [-5.99, 9.88, 13.47], [2.0, 14.11, 15.46], [0.0, 12.7, 15.46], [0.0, 11.29, 17.46], [-5.99, 9.88, 17.46], [2.0, 14.11, 19.45], [0.0, 12.7, 19.45], [0.04, 11.24, 21.36], [-5.98, 9.9, 21.36], [2.1, 14.1, 23.27], [0.06, 12.72, 23.29], [0.02, 10.97, 24.82], [-5.9, 9.85, 25.19], [5.99, 8.06, 7.98], [4.0, 6.95, 7.34], [3.99, 5.66, 9.42], [-1.99, 4.24, 9.51], [5.99, 8.46, 11.5], [3.99, 7.04, 11.47], [3.99, 5.64, 13.47], [-2.0, 4.23, 13.47], [5.99, 8.47, 15.46], [3.99, 7.06, 15.46], [3.99, 5.64, 17.46], [-2.0, 4.23, 17.46], [5.99, 8.47, 19.45], [3.99, 7.06, 19.45], [3.97, 5.7, 21.5], [-1.97, 4.24, 21.52], [5.93, 8.37, 23.45], [3.97, 6.98, 23.56], [3.95, 4.03, 26.36], [-2.25, 3.45, 25.98], [-1.1, 8.2, 48.52], [-4.89, 12.47, 48.77], [0.58, 11.83, 48.62], [0.89, 7.61, 48.64], [0.59, 5.49, 48.4], [-3.38, 11.21, 48.4], [-5.33, 8.0, 48.35], [-1.45, 6.16, 48.4], [-2.81, 9.27, 48.58], [2.7, 3.11, 48.21], [-2.12, 11.98, 46.96], [-0.43, 9.24, 46.82], [1.69, 8.67, 46.97], [-3.77, 6.48, 46.69], [-0.1, 11.37, 46.65], [-4.14, 8.54, 46.7], [-4.45, 10.61, 46.6], [-1.94, 14.04, 46.37], [0.14, 5.03, 46.31], [1.91, 10.7, 46.32], [-2.99, 11.18, 45.04], [-5.35, 7.95, 44.93], [1.23, 7.99, 44.93], [-2.9, 9.03, 44.95], [-0.81, 8.77, 44.75], [3.12, 3.07, 44.78], [-1.26, 6.73, 44.63], [-0.87, 10.94, 44.63], [-3.08, 13.21, 44.63], [0.76, 5.91, 44.49], [1.98, 2.17, 43.25], [-3.99, 10.91, 43.17], [-4.18, 8.75, 43.18], [-0.25, 13.19, 42.98], [-2.1, 14.19, 42.92], [1.89, 8.54, 42.92], [-3.96, 6.71, 42.86], [-0.03, 11.16, 42.66], [-0.22, 9.0, 42.66], [1.79, 6.45, 42.59], [3.02, 2.73, 41.32], [-1.13, 6.7, 41.21], [-3.35, 8.98, 41.19], [-2.97, 13.2, 41.18], [-3.41, 11.15, 41.05], [0.65, 5.55, 41.05], [-1.33, 10.88, 40.93], [-5.43, 11.92, 40.91], [1.14, 11.96, 40.9], [-1.22, 8.72, 40.78], [-6.11, 9.15, 39.52], [3.61, 3.58, 39.44], [-2.27, 5.87, 39.44], [0.21, 9.29, 39.25], [-4.1, 8.54, 39.19], [-0.11, 11.36, 39.19], [-0.43, 13.44, 39.12], [-5.93, 11.22, 38.92], [-3.83, 10.69, 38.93], [-2.09, 7.93, 38.86], [1.01, 5.54, 37.59], [-1.35, 10.77, 37.47], [-2.77, 13.63, 37.46], [1.11, 11.85, 37.44], [3.19, 3.11, 37.32], [-0.87, 8.71, 37.32], [-5.23, 12.35, 37.19], [-4.85, 8.1, 37.18], [0.91, 7.57, 37.16], [-3.23, 11.53, 37.05], [-2.01, 7.82, 35.78], [0.0, 5.26, 35.71], [-0.19, 11.57, 35.71], [-4.24, 10.37, 35.51], [1.89, 8.54, 35.45], [-2.1, 14.19, 35.45], [0.04, 9.54, 35.39], [-4.02, 8.34, 35.19], [3.77, 3.36, 35.2], [-2.2, 12.09, 35.12], [-0.97, 8.38, 33.85], [-5.12, 12.34, 33.74], [0.64, 11.8, 33.73], [1.02, 7.56, 33.71], [0.59, 5.51, 33.58], [-3.34, 11.2, 33.58], [-5.32, 8.06, 33.46], [-1.44, 6.28, 33.44], [-2.85, 9.14, 33.43], [2.77, 3.08, 33.31], [-2.16, 12.03, 32.04], [-0.4, 9.2, 31.97], [1.72, 8.66, 31.99], [-3.77, 6.43, 31.81], [-0.16, 11.36, 31.77], [-4.08, 8.53, 31.7], [-4.42, 10.61, 31.64], [-1.92, 14.08, 31.43], [0.17, 5.05, 31.46], [1.86, 10.73, 31.48], [-3.01, 11.19, 30.09], [-5.24, 7.85, 29.96], [1.24, 7.97, 30.03], [-2.88, 8.98, 29.96], [-0.8, 8.73, 29.84], [3.1, 3.07, 29.83], [-1.27, 6.66, 29.62], [-0.9, 10.93, 29.82], [-3.08, 13.27, 29.62], [0.77, 5.96, 29.64], [1.93, 2.17, 28.4], [-3.89, 10.89, 28.2], [-4.16, 8.75, 28.19], [-0.24, 13.08, 28.02], [-2.0, 14.14, 27.99], [-5.93, 11.4, 28.12], [-3.64, 6.92, 27.15], [-0.0, 11.09, 27.89], [-0.16, 9.01, 27.84], [1.88, 6.55, 27.53], [6.89, 5.38, 48.52], [3.09, 9.65, 48.77], [0.58, 3.37, 48.62], [-7.09, 10.43, 48.64], [0.59, 13.96, 48.4], [4.6, 8.39, 48.4], [2.65, 5.18, 48.35], [-1.45, 14.63, 48.4], [5.17, 6.45, 48.58], [2.7, 11.57, 48.21], [-2.12, 3.51, 46.96], [-0.43, 0.77, 46.82], [-6.3, 11.49, 46.97], [4.22, 3.66, 46.69], [-0.1, 2.9, 46.65], [3.84, 5.71, 46.7], [3.53, 7.79, 46.6], [-1.94, 5.58, 46.37], [0.14, 13.49, 46.31], [1.91, 2.23, 46.32], [4.99, 8.36, 45.04], [2.64, 5.12, 44.93], [-6.75, 10.81, 44.93], [5.09, 6.21, 44.95], [7.18, 5.94, 44.75], [3.12, 11.54, 44.78], [-1.26, 15.19, 44.63], [-0.87, 2.47, 44.63], [-3.08, 4.74, 44.63], [0.76, 14.37, 44.49], [1.98, 10.64, 43.25], [4.0, 8.09, 43.17], [3.8, 5.93, 43.18], [-0.25, 4.73, 42.98], [-2.1, 5.72, 42.92], [-6.09, 11.37, 42.92], [4.03, 3.89, 42.86], [-0.03, 2.69, 42.66], [-0.22, 0.53, 42.66], [-6.19, 9.27, 42.59], [3.02, 11.2, 41.32], [-1.13, 15.16, 41.21], [4.63, 6.16, 41.19], [-2.97, 4.73, 41.18], [4.58, 8.33, 41.05], [0.65, 14.02, 41.05], [-1.33, 2.41, 40.93], [2.55, 9.1, 40.91], [1.14, 3.49, 40.9], [6.76, 5.9, 40.78], [1.88, 6.33, 39.52], [-4.37, 6.4, 39.44], [-2.27, 14.33, 39.44], [0.21, 0.82, 39.25], [3.88, 5.72, 39.19], [-0.11, 2.9, 39.19], [-0.43, 4.98, 39.12], [2.06, 8.4, 38.92], [4.15, 7.86, 38.93], [5.89, 5.11, 38.86], [1.01, 14.01, 37.59], [-1.35, 2.3, 37.47], [-2.77, 5.16, 37.46], [1.11, 3.38, 37.44], [3.19, 11.58, 37.32], [7.12, 5.89, 37.32], [2.75, 9.53, 37.19], [3.14, 5.28, 37.18], [-7.07, 10.39, 37.16], [4.75, 8.71, 37.05], [5.97, 5.0, 35.78], [0.0, 13.73, 35.71], [-0.19, 3.1, 35.71], [3.74, 7.55, 35.51], [-6.09, 11.36, 35.45], [-2.1, 5.72, 35.45], [0.04, 1.07, 35.39], [3.97, 5.51, 35.19], [-4.21, 6.18, 35.2], [-2.2, 3.62, 35.12], [7.01, 5.55, 33.85], [2.86, 9.52, 33.74], [0.64, 3.34, 33.73], [-6.96, 10.38, 33.71], [0.59, 13.97, 33.58], [4.64, 8.38, 33.58], [2.67, 5.24, 33.46], [-1.44, 14.75, 33.44], [5.13, 6.32, 33.43], [2.77, 11.55, 33.31], [-2.1, 3.53, 32.01], [-0.39, 0.8, 31.99], [-6.25, 11.52, 32.0], [4.21, 3.64, 31.75], [-0.09, 2.91, 31.69], [3.9, 5.72, 31.75], [3.59, 7.81, 31.69], [-1.92, 5.61, 31.44], [0.18, 13.52, 31.44], [1.92, 2.31, 31.42], [5.03, 8.39, 30.15], [2.65, 5.14, 30.0], [-6.78, 10.86, 30.04], [5.17, 6.21, 30.06], [7.23, 5.96, 29.89], [3.08, 11.45, 29.97], [-1.18, 15.2, 29.65], [-0.81, 2.45, 29.59], [-3.08, 4.8, 29.65], [0.81, 14.29, 29.54], [2.0, 10.76, 28.42], [3.89, 8.1, 28.44], [3.79, 6.07, 28.41], [0.0, 4.9, 27.93], [-2.12, 5.55, 27.91], [1.94, 8.67, 27.94], [4.16, 4.13, 27.85], [0.05, 2.69, 27.54], [0.1, 0.54, 27.18], [-6.14, 9.32, 27.88]], "largest_force_eV_per_A": 0.028}, "notes_on_the_results": {"warnings": ["In r²SCAN's narrower gaps the two crystals' bands overlap, so charge that passes between them may make the offsets too small.", "The joined cell has rearranged, moving an atom of Be in BeTe by 1.9 Å, and another search could end elsewhere.", "The crystals have begun to react or mix, and the values include that. These atoms have lost at least half of their shortest bonds to their own crystal, and are bonded to the other: 1 Be of BeTe (from Te to O) and 1 Te of BeTe (from Be to In)."]}, "run_times": ["structure search with the learned potential PET-MAD and D3 (360 atoms): 2,088 s on 16 vCPUs (AMD EPYC).", "r²SCAN+rVV10 potentials and edges of a bulk crystal in our DFT code, 2 runs (2 to 40 atoms): 4 to 42 s each on 16 vCPUs (AMD EPYC, Intel Xeon).", "HSE06 band edges of a bulk crystal in our DFT code (2 atoms): 6 s on 16 vCPUs (Intel Xeon).", "HSE06 band edges of a bulk crystal in our DFT code (40 atoms): 15 s on 60 vCPUs (AMD EPYC).", "r²SCAN+rVV10 relaxation of a slab in our DFT code, 5 runs (120 to 360 atoms): 83 to 3,108 s each on 16 vCPUs (AMD EPYC).", "r²SCAN+rVV10 single point of a slab in our DFT code, 5 runs (120 to 360 atoms): 67 to 643 s each on 16 vCPUs (AMD EPYC)."]}